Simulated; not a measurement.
{"formula": "Ca2OsN4", "space_group": "P2_1", "property": "effective masses", "method": {"name": "r²SCAN without spin–orbit coupling or phonons, as the bare bands' conductivity masses, averaged over each edge's carriers at 300 K", "program": "The DFT code and BoltzTraP2 26.3.1"}, "notes": ["A carrier's mass is the harmonic mean over directions.", "The distance to the next band is the least at one k-point, among the states within 0.1 eV of the edge.", "Coordinates of k are in the reciprocal axes of the conventional cell.", "The remaining notes are on the crystal's structure and ground state.", "The gap in r²SCAN is typically 20 to 30% too narrow, by our tests."], "caution": "Some of these results are doubtful; see the notes after them.", "structure": {"cell": {"a": 5.735, "b": 5.977, "c": 6.741, "beta": 107.05}, "sites": [["Ca", "2a", 0.1968, 0, 0.0269], ["Ca", "2a", 0.2839, 0.8919, 0.569], ["Os", "2a", 0.2555, 0.4401, 0.797], ["N", "2a", 0.0625, 0.2027, 0.7091], ["N", "2a", 0.0639, 0.6783, 0.7831], ["N", "2a", 0.4245, 0.3884, 0.0567], ["N", "2a", 0.4637, 0.4897, 0.6503]], "relaxed_in": "r²SCAN", "starting_structure": "a guess, made by putting other elements into another crystal's structure, and relaxing or resizing it with learned potentials"}, "values": {"electron_mass_mₑ": 0.94, "electron_masses_by_direction_mₑ": {"along b": 0.68, "at 13° from c": 0.85, "at 13° from the normal to the bc plane": 1.9}, "electron_density_of_states_mass_mₑ": 1.0, "effective_density_of_conduction_states_at_300_K_per_cm3": 2.5e+19, "conduction_bottom_at": "Γ", "distance_to_the_next_conduction_band_eV": 0.74, "hole_mass_mₑ": 6.0, "hole_masses_by_direction_mₑ": {"at 7° from [101]": 4.3, "along b": 6.2, "at 16° from [10−1]": 9.1}, "hole_density_of_states_mass_mₑ": 7.3, "effective_density_of_valence_states_at_300_K_per_cm3": 5e+20, "valence_top_at": "near k = (0.31, 0, −0.05)", "distance_to_the_next_valence_band_eV": 0.0}, "ground_state": {"method": "r²SCAN", "program": "dft", "energy_above_hull_meV_per_atom": 0, "magnetic_order": "none"}, "notes_on_the_results": {"on_the_method": {"known_error": "We have no test on bands as narrow as its holes', whose masses depend strongly on the functional, and whose real carriers often hop as small polarons."}}, "run_times": {"this_property": ["r²SCAN single point with band energies, 5 runs (14 atoms, 40 k-points): from 12 s (bands at 77 k-points) to 31 s (bands at 320 k-points) on 16 vCPUs (Intel Xeon), summing to 1.8 min.", "r²SCAN single point with band energies (14 atoms, 40 k-points, bands at 1 k-point): 14 s on 4 vCPUs (Intel Xeon).", "BoltzTraP2, band interpolation and Boltzmann transport (14 atoms, 5 bands, 538 irreducible k-points): 6 s on 4 vCPUs (Intel Xeon).", "Together these used 30 vCPU-minutes."]}}